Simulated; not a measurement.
{"formula": "La3Al2Ge2", "space_group": "Immm", "property": "orbital make-up of the electronic states", "method": {"name": "r²SCAN, with Löwdin's projections of the states", "program": "our DFT code", "known_error": "In our tests on 61 crystals, our DFT code and VASP agreed within 0.05 eV on a centre and 1 point on a share nine times in ten, but another choice of orbitals often changes a share by 10 to 60% of itself, and typically moves a centre by 0.1 eV, or by 0.3 for an early metal's d and 0.7 for a metal's p."}, "notes": ["Our DFT code projects the states on free atoms' orbitals, made orthogonal by Löwdin's method, and our own script averages over energy, so counts and shares are approximate.", "A shell's centre is the mean energy of the middle 80% of its filled states, over all its element's atoms, and its marks are the means around their 10% and 90% points. Its count includes its share of the bonds, so a formally empty shell has one too.", "Energies are from the Fermi level, and states are counted down to −12 eV, or −17 for La 5d, Al 3p, Ge 4s and Ge 4p. A shell may have gaps between its marks, so its centre is a mean and needn't be a level. Weight in a distant band can pull a mark far out, and the centre too.", "Densities of states are of both spins, and are converged to about 5%, except beside narrow peaks and in dips. Those at the Fermi level are averaged over about 0.1 eV, so beside a steep edge they take in its tail.", "The rest of the states lies in shells that aren't named, such as most elements' outer s, or in no orbital, as between the atoms. Most metals' empty p shells aren't projected on, so their neighbours' counts and shares take in part of that weight.", "The d shell of La is wide enough to take in part of the neighbours' states, so its weight in the filled states and at the Fermi level can be too high.", "The f shell of La is empty in the free atom, so its count is mixed in from other states, and its weight in the filled states and at the Fermi level depends much on the projection.", "The remaining notes are on the crystal's structure and ground state.", "r²SCAN can give a metal moments that are too large, or that the real one lacks, and can choose the wrong order."], "caution": "The crystal's structure or ground state is in some doubt; see the notes after the results.", "values": {"filled_shells": {"La 5d": {"electrons_per_atom": 2.2, "centre_eV": -1.63, "lower_mark_eV": -5.9, "upper_mark_eV": -0.2}, "La 4f": {"electrons_per_atom": 0.1, "centre_eV": -1.52, "lower_mark_eV": -4.6, "upper_mark_eV": -0.2}, "Al 3p": {"electrons_per_atom": 2.1, "centre_eV": -2.64, "lower_mark_eV": -7.9, "upper_mark_eV": -0.6}, "Ge 4s": {"electrons_per_atom": 1.3, "centre_eV": -8.56, "lower_mark_eV": -9.2, "upper_mark_eV": -5.2}, "Ge 4p": {"electrons_per_atom": 3.0, "centre_eV": -2.28, "lower_mark_eV": -4.6, "upper_mark_eV": -1.2}}, "states_at_the_fermi_level_per_eV_per_atom": 0.39, "mean_states_per_eV_per_atom_in_ranges_from_the_fermi_level": {"−1.5 to 0 eV": 0.62, "−0.3 to 0 eV": 0.58, "0 to 0.3 eV": 0.33, "0 to 1.5 eV": 0.59}, "shares_at_the_fermi_level_percent": {"La 5d": 67, "Al 3p": 16, "Ge 4p": 6, "La 4f": 5, "Ge 4s": 1, "the rest": 6}, "states_at_the_fermi_level_per_eV_per_atom_of_its_element": {"La 5d": 0.61, "La 4f": 0.048, "Al 3p": 0.22, "Ge 4s": 0.008, "Ge 4p": 0.08}}, "structure": {"cell": {"a": 4.175, "b": 4.549, "c": 19.331}, "sites": [["La", "2a", 0, 0, 0], ["La", "4j", 0.5, 0, 0.1873], ["Al", "4i", 0, 0, 0.4341], ["Ge", "4j", 0.5, 0, 0.3591]], "relaxed_in": "r²SCAN", "starting_structure": "a guess, made by putting other elements into a known structure and scaling its cell"}, "ground_state": {"method": "r²SCAN", "program": "our DFT code", "energy_above_hull_meV_per_atom": 0, "magnetic_order": "antiferromagnetic"}, "notes_on_the_results": {"notes": ["Within 1.5 eV of the Fermi level the density of states, per eV and atom and averaged over about 0.1 eV, is highest (1.37) at the upper end of that range. Within 1.5 eV of the Fermi level it is lowest (0.30) at +0.15 eV.", "The remaining notes are on the crystal's structure and ground state.", "Learned potentials relaxed some other structures of this formula and put them higher, and DFT didn't calculate them, so one may still be lower."]}, "run_times": {"this_property": ["Our DFT code, r²SCAN single point with density of states (14 atoms, 216 k-points, 960-point k-mesh for the density of states, spin-polarised): 56 s on 16 vCPUs (AMD EPYC)."]}}